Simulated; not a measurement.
{"formula": "La17Al4V9N33", "space_group": "F-43m", "property": "magnetic ground state among collinear orders", "method": {"name": "r²SCAN", "program": "dft", "known_error": "On metals of V to Ni other than oxides and halides in our tests, it told rightly whether a magnet has a net moment or is an antiferromagnet in 82 of 96, made strong magnets' net moments 14% too large on average, and gave moments to 13 of 22 that have no magnetic order. Its competing phases and elements may have used any of our builds. Put on one zero, their energies agreed within 0.13 meV per atom in nine of ten, but about one magnetic run in fifty ended in another state."}, "notes": ["The moments are spins alone, and a site's is that within a sphere whose radius is about 0.4 of its atom's shortest bond.", "A label such as La4 counts that element's sites, in the structure's order.", "Plain r²SCAN's moments in the antiferromagnetic metals that we tested were about right where the measured ones are large, but 1 to 2 μB too high where those are about 2 μB or less. Plain r²SCAN also gives moments, small or large, to many metals that have no magnetic order."], "caution": "Some of these results are doubtful; see the notes after them.", "values": {"magnetic_order": "antiferromagnetic", "kind_of_order_is_decided_in_this_method": true, "net_moment_μB_per_formula_unit": 0.0, "site_moments_μB": {"La4": [0.04, -0.04], "V1": [0.95, -0.95], "V2": [0.29, -0.29], "N2": [0.07, -0.07]}, "list_of_orders": [{"order": "the ground state's order (spins opposed in 2/3 of the V1–V1 pairs at 11.07 Å)", "energy_meV_per_magnetic_atom": -40}, {"order": "spins opposed in half of the V1–V1 pairs at 11.07 Å", "energy_meV_per_magnetic_atom": -26}, {"order": "parallel spins", "energy_meV_per_magnetic_atom": 0}, {"order": "no moments", "energy_meV_per_magnetic_atom": 107}]}, "structure": {"cell": {"a": 15.656}, "sites": [["La", "4a", 0, 0, 0], ["La", "16e", 0.8406, 0.8406, 0.8406], ["La", "24f", 0.2412, 0, 0], ["La", "24g", 0.045, 0.25, 0.25], ["Al", "16e", 0.4294, 0.4294, 0.4294], ["V", "4c", 0.25, 0.25, 0.25], ["V", "16e", 0.1148, 0.1148, 0.1148], ["V", "16e", 0.6153, 0.6153, 0.6153], ["N", "4b", 0.5, 0.5, 0.5], ["N", "16e", 0.1814, 0.1814, 0.1814], ["N", "16e", 0.6791, 0.6791, 0.6791], ["N", "48h", 0.1385, 0.1385, 0.5014], ["N", "48h", 0.1383, 0.1383, 0.0034]], "relaxed_in": "r²SCAN", "starting_structure": "a guess, made by putting other elements into another crystal's structure, and relaxing or resizing it with learned potentials"}, "ground_state": {"method": "r²SCAN", "program": "dft", "energy_above_hull_meV_per_atom": 9}, "notes_on_the_results": {"notes": ["By their coarse meshes of k-points, the list's energies can be several meV off.", "Spins are opposed in 2/3 of the V1–V1 pairs at 11.07 Å and in none at 15.66 Å. The spins form alternating (100) layers, 7.8 Å apart. The pairs that N bridges at over 140° are V–N–V at 3.67 Å (180°), all parallel. With its spins parallel, the net moment is 3.63 μB per formula unit, which counts the spin outside the spheres too.", "This is the lowest state found from 18 collinear starts. The list's distances and energies, per magnetic atom, are from rougher runs with fewer k-points, on the structure relaxed from parallel spins. With the full k-points, and relaxed only where that promised a gain, this state lies 36 meV per magnetic atom below parallel spins. Relaxing this order promised next to no gain, so its structure is the one to which the parallel start relaxed. The atoms that count as magnetic here are 1/9 of the V.", "The ground state's Fermi level lies about 0.7 eV above a gap of about 1.5 eV, with 18 electrons between them for every 126 atoms."]}}